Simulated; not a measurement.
{"film": "amorphous Ga–Zn oxide (Ga:Zn = 2:1)", "defect": "a doubly ionised oxygen vacancy", "series": "Oxygen vacancies in whole cells of amorphous In–Ga–Zn oxides, from film to film", "method": "Plane-wave PAW DFT in our DFT code, at the one k-point (¼, ¼, ¼) and at the film's own fixed lattice. r²SCAN found the structures, with the middle of a smooth cutoff at 330 eV in the searches and then at 540 eV. HSE06, DD-PBE0 and HISS are single points at those structures, at 510 eV. DD-PBE0 has 1/ε∞ = 0.313 of exact exchange, by the film's calculated ε∞, and HISS is a double range-separated hybrid. An even number of electrons was relaxed without spin, and then tested for a lower magnetic state in r²SCAN, but not in the hybrids. \"HSE06, relaxed\" has each structure converged again in HSE06. The search alone was at the k-point (½, ½, ½). A site is named by the metals about its O in the perfect film. A vacancy's site is the O's place that is left over when all O are matched to those by the least movement. The vacancy was relaxed at every O, and again with each near O halfway into it. Further starts came from a learned potential, which relaxed nine hard shakes at every O, and annealed the 16 lowest sites for 16 ps at up to 900 K. The neutral vacancy was relaxed at every O and about the lowest ionised forms, with metals drawn together, but had no anneal of its own, which may raise the level. A neutral form counts only if it keeps its electrons, though one that gives them to the conduction band may lie lower. A minimum or a hop wasn't kept if its atoms that move over 0.5 Å (16 or more, for a neutral form) form a chain across the cell, and so join their own images. A glass can relax for good when it's disturbed. So at low or limiting minima the defect was undone and the film relaxed, and any gain of over 0.05 eV was added back there, and at each minimum that is nearer to that film than to the first. That test can miss a gain, so a low site may still owe some of its depth to one. It can also find a gain that a form hadn't taken, which puts that form too high. A vacancy's O was put back in its own place and in other holes, 24 of them for the lowest sites. Hops between those minima were then tried in rounds, the likeliest to carry the flow first, by nudged elastic bands, and each saddle was converged and relaxed down both sides. It gets the lesser of their gains, and lies no lower than either. A converged elastic band also joins its own ends, at its top, and a low one that failed to was run longer, with twice the images. A band can step over a narrow saddle or a gain, or pass through a minimum or a hop that spans the cell, and so may join its ends too low. A minimum's chain across the cell was counted from the first film. But once the search had ended, up to two refused minima of charge +2 were tested further, if they lay over 0.05 eV under the lowest and had no chain as counted from a film that had relaxed for good. Each was kept if it stayed that low after more tests for a gain, and also after allowing for its change against plain vacancies in a cell four times as large. A gain that those tests found was also added back at any kept minimum that is nearer to its film than to every earlier one. The long-range barrier is the top of the lowest way that was found from a site to its own periodic image, over the cell's lowest site, without the zero-point energy. The diffusivity D is that of one defect in equilibrium on the whole periodic network, as the mean of three axes. The search aims at the lowest way in any direction, so D is often that of one channel, which repeats from cell to cell. Rates are from harmonic transition-state theory with quantum modes and no thermal expansion, times Skodje and Truhlar's tunnelling factor for a parabolic barrier. A prefactor is one saddle's rate divided by exp(−barrier/kT), so it includes the zero-point energy, which the barrier leaves out. Every method's rate has r²SCAN's prefactor, in which any other mode within 15 cm⁻¹ of zero counts as 15. The modes are the whole cell's, at the search's settings. A site's share of the time includes its vibrations' free energy, and a rate from the lowest site counts only for that site's share. Only the sites and saddles that matter most were converged at 540 eV, and have their own hybrids and modes. The rest keep the search's energies, moved as those moved on average, though a hybrid can reorder them by a few tenths of an eV. A linear fit of ours, of the hybrids' energies to interatomic distances, then picked any further minima of charge +2 that a hybrid might put under the lowest, and up to three of those were converged too. One was passed over if it lay in another relaxed film, or if its own or a neighbour's undoing showed a gain in r²SCAN, or by that fit one of over half its depth in a hybrid. No value is the fit's. It also picked saddles to converge, where their assumed heights made a hybrid's way across seem too low or too high. A step's free energy is never taken as lower than that of either end. Where unconverged minima more than halved D in that way, the weightiest were converged too. A missed hop would make D too low, and a missed deeper site too high. A real film also has rarer and deeper sites than one cell, and other defects that trap, so fewer defects should move more slowly there. A formation energy has the Fermi level at the same method's conduction edge, with the atoms at rest, counts O from ½O₂ and H from ½H₂, and has Kumagai and Oba's correction for a charge's images, as the mean over the cell's converged structures at that charge. The level is the Fermi level at which the lowest forms that were found at the two charges tie, wherever they lie in the cell. It's counted from that edge, so one in the gap is negative. D is the vacancy's, as the net flow of O that it carries, and not a tracer's. D at the edge is for the Fermi level at the conduction edge, if the ionised vacancy freely becomes the cell's lowest neutral one, which is assumed not to move. That one's hops would raise it, and a lower neutral form would lower it. It leaves out the charge +1, and the change in vibrations between those two. In, Ga and Zn count as bonded to O within 2.65, 2.35 and 2.5 Å, and to H within 2.45, 2.2 and 2.25. A bond to O is broken or made if it passes that by 0.15 Å on both sides.", "film's_making": "The film is modelled by 8 cubic, periodic and stoichiometric cells of 168 atoms, with no surface and no hydrogen of their own. A learned potential cooled each from a melt, at 10 K/ps from 1,900 to 700 K, at no pressure. r²SCAN relaxed the cells to zero pressure, though a cube keeps a shear stress of about 1 GPa, and aged them: it put a vacancy (neutral, and +2) or a proton at each O, or a hydride beside each metal atom, relaxed, undid that and relaxed again, and kept any form that was over 0.04 eV lower with no O–O or metal–metal bond. A wider search can still find lower ones. A sputtered or ALD film isn't made so, and its structure may differ.", "known_errors": "An ionised vacancy's change fills much of so small a cell, so one cell's figures are rough. In six cells of different compositions, r²SCAN's search went on with more starts at every O, about 65% more hops and a longer anneal at 1,000 K. That found a lower way across in three, by 0.10 to 0.32 eV, and moved the barrier by 0.13 eV (root mean square; 9%) and D at 300 °C by 0.9 of a decade. In 12 cells the lowest site and the two weightiest saddles were converged again in a cell eight times as large, in r²SCAN at the lower cutoff and with no new search. The heights of 19 saddles moved by 0.27 eV (root mean square; 19% of the mean barrier), and by up to 0.8, while 5 didn't converge. None of those cells was of lowered density. A minimum that is nearer to several relaxed films than to the first takes the greatest of their gains, which may be too much. At the search's own sites every method takes r²SCAN's gain, which the lowest has in about a third of the cells. Some of a site's depth in a hybrid may be a gain of the film's that r²SCAN lacks. The remaining tests were of single hops in such films. At the full cutoff and with opposite finite differences, 12 hops' r²SCAN prefactors moved by 0.08 of a decade (root mean square; 20%), but the harmonic approximation itself wasn't tested. At the same structures, 31 r²SCAN barriers differed in VASP by 0.05 eV (root mean square; 6%). Against the RPA at the same structures, 36 barriers of defects with H were on average 12% lower in r²SCAN, and 7 to 8% in HSE06 and DD-PBE0, while HISS's scattered by 12%. For 24 of bare vacancies, the root mean square difference was 5% in HSE06 and DD-PBE0, 10% in r²SCAN and 14% in HISS.", "lab_check": "We found no measured barrier or rate that is known to be this defect's, so these values are unchecked. Models of films' anneals and transistors' drift that were built on like calculations have missed their tests against measurements.", "cell": {"name": "cell 5", "atoms": "Ga48 Zn24 O96", "side_Å": 12.79, "film's_density_g/cm³": 5.08, "defects_per_cm³": "5e+20"}, "search": "737 relaxations and 630 tried hops gave 644 minima and 351 saddles that were kept. Of those, 7 sites and 1 tops were converged at 540 eV and kept, which in r²SCAN at 300 °C have 96% of the defect's time and 99% of the resistance. The main ones are given.", "lowest_sites": [{"site": "O 75 (Ga2Zn)", "film's_change": {"furthest_move": "O by 1.55 Å", "move_over_0.5_Å": "7 O, 2 Ga and 2 Zn", "bonds_broken": "4 Ga–O and 4 Zn–O", "bonds_made": "4 Ga–O and 2 Zn–O"}, "over_the_lowest_eV": {"r²SCAN": 0.0, "HSE06": 0.01, "DD-PBE0": 0.02, "HISS": 0.0, "HSE06, relaxed": 0.02}, "share_of_the_defect's_time_in_r²SCAN": {"100 °C": "3%", "400 °C": "2%"}}, {"site": "O 112 (Ga3Zn)", "film's_change": {"furthest_move": "O by 1.47 Å", "move_over_0.5_Å": "12 O, 3 Zn and 4 Ga", "bonds_broken": "3 Ga–O and 7 Zn–O", "bonds_made": "4 Ga–O and 4 Zn–O"}, "over_the_lowest_eV": {"r²SCAN": 0.01, "HSE06": 0.0, "DD-PBE0": 0.01, "HISS": 0.06, "HSE06, relaxed": 0.0}, "share_of_the_defect's_time_in_r²SCAN": {"100 °C": "12%", "400 °C": "8%"}, "notes": ["Here or in a minimum beside it the film itself has relaxed for good, for which 0.06 eV, from the search, was added to every method's energy."]}, {"site": "O 112 (Ga3Zn)", "film's_change": {"furthest_move": "O by 1.48 Å", "move_over_0.5_Å": "8 O, 2 Zn and 3 Ga", "bonds_broken": "2 Ga–O and 4 Zn–O", "bonds_made": "4 Ga–O and 3 Zn–O"}, "over_the_lowest_eV": {"r²SCAN": 0.02, "HSE06": 0.0, "DD-PBE0": 0.0, "HISS": 0.04, "HSE06, relaxed": 0.0}, "share_of_the_defect's_time_in_r²SCAN": {"100 °C": "2%", "400 °C": "2%"}, "notes": ["Here or in a minimum beside it the film itself has relaxed for good, for which 0.06 eV, from the search, was added to every method's energy."]}, {"site": "O 112 (Ga3Zn)", "film's_change": {"furthest_move": "O by 1.47 Å", "move_over_0.5_Å": "10 O, 2 Zn and 4 Ga", "bonds_broken": "4 Ga–O and 3 Zn–O", "bonds_made": "7 Ga–O and 2 Zn–O"}, "over_the_lowest_eV": {"r²SCAN": 0.08, "HSE06": 0.11, "DD-PBE0": 0.2, "HISS": 0.4, "HSE06, relaxed": 0.12}, "share_of_the_defect's_time_in_r²SCAN": {"100 °C": "57%", "400 °C": "53%"}}, {"site": "O 112 (Ga3Zn)", "film's_change": {"furthest_move": "O by 1.47 Å", "move_over_0.5_Å": "11 O, 2 Zn and 5 Ga", "bonds_broken": "4 Ga–O and 4 Zn–O", "bonds_made": "7 Ga–O and 3 Zn–O"}, "over_the_lowest_eV": {"r²SCAN": 0.09, "HSE06": 0.11, "DD-PBE0": 0.19, "HISS": 0.38, "HSE06, relaxed": 0.11}, "share_of_the_defect's_time_in_r²SCAN": {"100 °C": "24%", "400 °C": "27%"}}], "lowest_way_across_in_r²SCAN": {"steps": 9, "sites": "O 144 (Ga4), O 150 (Ga3Zn), O 112 (Ga3Zn), O 75 (Ga2Zn), O 110 (Ga2Zn), O 124 (Ga3), O 144 (Ga4)"}, "limiting_steps": [{"step": "O moves into the vacancy", "top": "a saddle", "sites": ["Ga3", "Ga4"], "O_moves_Å": 2.2, "film's_change": {"furthest_move": "O by 2.20 Å", "move_over_0.5_Å": "4 O, 3 Ga and 1 Zn", "bonds_broken": "3 Ga–O and 1 Zn–O", "bonds_made": "2 Ga–O and 3 Zn–O"}, "moving_O's_metals": "Ga at 1.82 Å (4 O), Zn at 1.90 Å (4 O)", "atoms_within_3.5_Å_of_the_moving_O_xyz": "O 0.00 0.00 0.00; Ga 1.05 -1.20 -0.88; Zn -1.64 -0.54 0.80; Ga -1.16 1.81 -1.02; Ga 0.59 -1.52 1.90; O -2.53 0.78 -0.30; O -0.69 -0.13 2.68; O 1.23 -2.46 0.47; O -0.16 2.83 0.25; O 2.75 -0.51 -0.95; O 0.36 -1.50 -2.57; O -0.14 1.69 -2.61; Zn 0.93 1.22 2.77; O 2.37 1.61 1.50; Ga 1.74 2.86 0.38", "imaginary_wavenumber_cm⁻¹": 170, "over_the_lowest_site_eV": {"r²SCAN": 1.38, "HSE06": 1.43, "DD-PBE0": 1.54, "HISS": 1.79, "HSE06, relaxed": 1.43}, "prefactor_from_r²SCAN's_lowest_site_THz": {"100 °C": 58.0, "200 °C": 42.0, "300 °C": 35.0, "400 °C": 31.0}, "share_of_the_network's_resistance_in_r²SCAN": {"100 °C": "100%", "400 °C": "98%"}, "sets_the_barrier_in": ["r²SCAN", "HSE06", "DD-PBE0", "HISS", "HSE06, relaxed"], "notes": ["Here or in a minimum beside it the film itself has relaxed for good, for which 0.05 eV, from the search, was added to every method's energy."]}], "long-range_barrier_eV": {"r²SCAN": 1.39, "HSE06": 1.43, "DD-PBE0": 1.54, "HISS": 1.79, "HSE06, relaxed": 1.44}, "its_range_across_methods": {"eV": 0.41, "percent_of_their_mean": 27}, "that_barrier_plus_the_lowest_site's_formation_energy_eV": {"r²SCAN": 4.46, "HSE06": 4.85, "DD-PBE0": 6.1, "HISS": 6.05, "HSE06, relaxed": 4.89}, "plainly_relaxed_vacancies_over_the_lowest_site_in_r²SCAN_eV": {"least": 0.02, "median": 1.84}, "level_(+2/0)_between_the_lowest_forms,_from_the_conduction_edge_eV": {"r²SCAN": -0.01, "HSE06": -0.27, "DD-PBE0": -0.76, "HISS": -0.43, "HSE06, relaxed": -0.29}, "diffusivity": {"100 °C": {"log10_of_D_in_cm²/s": {"r²SCAN": -20.8, "HSE06": -21.2, "DD-PBE0": -22.3, "HISS": -25.1, "HSE06, relaxed": -21.2}, "range_in_decades": 4.3, "log10_of_D_at_the_edge": {"r²SCAN": -20.8, "HSE06": -28.0, "DD-PBE0": -42.0, "HISS": -36.4, "HSE06, relaxed": -28.6}}, "200 °C": {"log10_of_D_in_cm²/s": {"r²SCAN": -17.0, "HSE06": -17.3, "DD-PBE0": -18.1, "HISS": -20.2, "HSE06, relaxed": -17.4}, "range_in_decades": 3.2, "log10_of_D_at_the_edge": {"r²SCAN": -17.1, "HSE06": -22.5, "DD-PBE0": -33.4, "HISS": -28.9, "HSE06, relaxed": -22.9}}, "300 °C": {"log10_of_D_in_cm²/s": {"HSE06": -14.8, "DD-PBE0": -15.4, "HISS": -17.1, "HSE06, relaxed": -14.9}, "range_in_decades": 2.5}, "400 °C": {"log10_of_D_in_cm²/s": {"r²SCAN": -12.9, "HSE06": -13.1, "DD-PBE0": -13.6, "HISS": -14.9, "HSE06, relaxed": -13.1}, "range_in_decades": 2.0, "log10_of_D_at_the_edge": {"r²SCAN": -12.9, "HSE06": -16.3, "DD-PBE0": -23.8, "HISS": -20.7, "HSE06, relaxed": -16.6}}}, "Arrhenius_fit_of_D": {"activation_energy_eV": {"r²SCAN": 1.31, "HSE06": 1.34, "DD-PBE0": 1.46, "HISS": 1.7, "HSE06, relaxed": 1.35}, "log10_of_D0_in_cm²/s": {"r²SCAN": -3.1, "HSE06": -3.0, "DD-PBE0": -2.6, "HISS": -2.1, "HSE06, relaxed": -3.0}}, "notes": ["The defect was undone at 53 minima of charge +2, and gains of up to 0.45 eV were added back at 120 of all 644.", "The closing checks raised the way's top by 0.05 eV in r²SCAN, and no other way was tried after that."], "run_times": ["rough r²SCAN relaxations of a search, in our DFT code, 154 runs (168 atoms): 50 to 2,198 s each on 4 vCPUs (AMD EPYC, Intel Xeon).", "rough r²SCAN searches for saddles, from guesses or nudged elastic bands, with their descents, in our DFT code, 582 runs (167 atoms): 78 to 3,871 s each on 4 vCPUs (AMD EPYC, Intel Xeon).", "rough r²SCAN searches for saddles, from guesses or nudged elastic bands, with their descents, in our DFT code, 48 runs (167 atoms): 127 to 1,340 s each on 8 vCPUs (AMD EPYC, AMD EPYC 9755, Intel Xeon).", "rough r²SCAN nudged elastic bands with twice the images, and their saddles and descents, in our DFT code (167 atoms): 522 s on 8 vCPUs (AMD EPYC).", "rough r²SCAN relaxations of a search, in our DFT code, 68 runs (168 atoms): 48 to 791 s each on 8 vCPUs (AMD EPYC, AMD EPYC 9755, Intel Xeon).", "r²SCAN relaxation and single point, in our DFT code, 7 runs (167 atoms): 255 to 484 s each on 8 vCPUs (AMD EPYC 9755).", "single points in HSE06, DD-PBE0, HISS, with the search for lower states, in our DFT code, 8 runs (167 atoms): 36 to 69 s each on one H100.", "HSE06 relaxation and single point, in our DFT code, 7 runs (167 atoms): 19 to 23 s each on one H100.", "the whole cell's rough r²SCAN force constants, by finite differences, in our DFT code, 8 runs (167 atoms): 108 to 167 s each on one H100.", "r²SCAN saddle search and single point, in our DFT code (167 atoms): 438 s on 8 vCPUs (AMD EPYC 9755).", "HSE06 saddle search and single point, in our DFT code (167 atoms): 23 s on one H100.", "the molecule O₂ in each method, in our DFT code (2 atoms): 43 s on one H200."]}